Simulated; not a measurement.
{"series": "Adsorption of the compounds MH4 on bare GaN(10-10)", "what_changes": "the central atom M", "about": "These values are gathered from the members' own records, and the series may have further members that aren't given here. A pair of members is compared in the methods that have both. The methods disagree on it if two put it in opposite orders, each by more than any stated margin, and it's otherwise too close to tell if one is within that margin. Signs are counted likewise. A percentage is null where the mean size is within the margin. Agreement between methods doesn't show that they're right.", "quantities": [{"quantity": "adsorption energy, in eV", "methods_and_checks": ["Plane-wave PAW DFT, with one adsorbate in a periodic slab's cell. A learned potential proposed the poses, r²SCAN+rVV10 relaxed the best, and the other functionals took its lowest structure, which they relaxed again on metals and left as it was elsewhere, so another form may be lower in them. Each value is for the lowest structure found in which the adsorbate stays whole, counted from the clean slab and the free adsorbate, and is negative for binding. A member that reacted in every start, or in effect in its lowest structure, is missing. Reactions weren't searched for and no barrier was calculated, so a member with no remark on a lower product may be only metastable too. Members can also differ in their cell, as each one's coverage shows, and unlike surfaces in their slab's thickness and in how fully they're ended."], "members": [{"member": "CH4", "note": "1.0 per nm²; no bond to the surface; its class is unchecked against measurements", "r²SCAN+rVV10": -0.28, "rev-vdW-DF2": -0.2, "RPBE-D3": -0.21, "HSE06-D3": -0.29, "ωB97M-V": -0.3}, {"member": "SiH4", "note": "1.0 per nm²; H partly bonded to the surface's Ga at 1.94 Å; the search also met a lower product of a reaction, at -2.53 eV in r²SCAN+rVV10; its class is unchecked against measurements", "r²SCAN+rVV10": -0.5, "rev-vdW-DF2": -0.43, "RPBE-D3": -0.42, "HSE06-D3": -0.58, "ωB97M-V": -0.49}, {"member": "GeH4", "note": "1.0 per nm²; H partly bonded to the surface's Ga at 1.94 Å; the search also met a lower product of a reaction, at -2.04 eV in r²SCAN+rVV10; its class is unchecked against measurements", "r²SCAN+rVV10": -0.51, "rev-vdW-DF2": -0.43, "RPBE-D3": -0.43, "HSE06-D3": -0.58, "ωB97M-V": -0.48}], "agreement": {"margin": 0.05, "all methods": {"on_each_member's_sign": {"agree": 3, "disagree": 0}, "on_each_pair's_order": {"agree": 2, "disagree": 0, "too_close_to_tell": 1}}, "rev-vdW-DF2 against r²SCAN+rVV10": {"on_each_member's_sign": {"agree": 3, "disagree": 0}, "on_each_pair's_order": {"agree": 2, "disagree": 0, "too_close_to_tell": 1}, "mean_difference": 0.0767, "mean_absolute_difference_as_percent_of_the_mean_size": 17.8, "mean_absolute_difference_in_changes_between_members_as_percent_of_their_mean_size": 4.3}, "RPBE-D3 against r²SCAN+rVV10": {"on_each_member's_sign": {"agree": 3, "disagree": 0}, "on_each_pair's_order": {"agree": 2, "disagree": 0, "too_close_to_tell": 1}, "mean_difference": 0.0767, "mean_absolute_difference_as_percent_of_the_mean_size": 17.8, "mean_absolute_difference_in_changes_between_members_as_percent_of_their_mean_size": 4.3}, "HSE06-D3 against r²SCAN+rVV10": {"on_each_member's_sign": {"agree": 3, "disagree": 0}, "on_each_pair's_order": {"agree": 2, "disagree": 0, "too_close_to_tell": 1}, "mean_difference": -0.0533, "mean_absolute_difference_as_percent_of_the_mean_size": 12.4, "mean_absolute_difference_in_changes_between_members_as_percent_of_their_mean_size": 30.4}, "ωB97M-V against r²SCAN+rVV10": {"on_each_member's_sign": {"agree": 3, "disagree": 0}, "on_each_pair's_order": {"agree": 2, "disagree": 0, "too_close_to_tell": 1}, "mean_difference": 0.00667, "mean_absolute_difference_as_percent_of_the_mean_size": 4.7, "mean_absolute_difference_in_changes_between_members_as_percent_of_their_mean_size": 21.7}}}]}